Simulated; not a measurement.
{"formula": "RuAs3", "space_group": "P-1", "property": "orbital make-up of the electronic states", "method": {"name": "r²SCAN, with Löwdin's projections of the states", "program": "our DFT code", "known_error": "In our tests on 61 crystals, our DFT code and VASP agreed within 0.05 eV on a centre and 1 point on a share nine times in ten, but another choice of orbitals often changes a share by 10 to 60% of itself, and typically moves a centre by 0.1 eV, or by 0.3 for an early metal's d and 0.7 for a metal's p."}, "notes": ["Our DFT code projects the states on free atoms' orbitals, made orthogonal by Löwdin's method, and our own script averages over energy, so counts and shares are approximate.", "A shell's centre is the mean energy of the middle 80% of its filled states, over all its element's atoms, and its marks are the means around their 10% and 90% points. Its count includes its share of the bonds, so a formally empty shell has one too.", "Energies are from the valence-band top, and states are counted down to −12 eV, or −17 for As 4s and As 4p. A shell may have gaps between its marks, so its centre is a mean and needn't be a level. Weight in a distant band can pull a mark far out, and the centre too.", "The shares of the highest filled and the lowest empty state are means over any states that are degenerate with them. Those within 0.3 eV can differ, since a flatter band nearby can outweigh that state.", "The rest of the states lies in shells that aren't named, such as most elements' outer s, or in no orbital, as between the atoms. Most metals' empty p shells aren't projected on, so their neighbours' counts and shares take in part of that weight."], "values": {"filled_shells": {"Ru 4d": {"electrons_per_atom": 7.4, "centre_eV": -2.3, "lower_mark_eV": -5.0, "upper_mark_eV": -0.6}, "As 4s": {"electrons_per_atom": 1.6, "centre_eV": -11.11, "lower_mark_eV": -14.1, "upper_mark_eV": -5.9}, "As 4p": {"electrons_per_atom": 3.3, "centre_eV": -3.67, "lower_mark_eV": -8.4, "upper_mark_eV": -1.1}}, "shares_within_0.3_eV_of_the_valence_band_top_percent": {"Ru 4d": 63, "As 4p": 33, "As 4s": 2, "the rest": 3}, "shares_within_0.3_eV_of_the_conduction_band_bottom_percent": {"Ru 4d": 49, "As 4p": 31, "As 4s": 16, "the rest": 3}, "shares_of_the_highest_filled_state_percent": {"Ru 4d": 69, "As 4p": 28, "As 4s": 1, "the rest": 2}, "shares_of_the_lowest_empty_state_percent": {"Ru 4d": 54, "As 4p": 22, "As 4s": 21, "the rest": 3}}, "structure": {"cell": {"a": 6.222, "b": 6.33, "c": 8.641, "alpha": 111.36, "beta": 97.19, "gamma": 106.86}, "sites": [["Ru", "2i", 0.2214, 0.088, 0.4585], ["Ru", "2i", 0.2784, 0.8077, 0.8712], ["As", "2i", 0.1463, 0.3673, 0.154], ["As", "2i", 0.175, 0.0609, 0.7266], ["As", "2i", 0.1888, 0.5029, 0.5658], ["As", "2i", 0.3029, 0.4811, 0.9427], ["As", "2i", 0.3312, 0.0847, 0.1795], ["As", "2i", 0.3526, 0.739, 0.4153]], "relaxed_in": "r²SCAN", "starting_structure": "a guess, made by putting other elements into another crystal's structure, and relaxing or resizing it with learned potentials"}, "ground_state": {"method": "r²SCAN", "program": "our DFT code", "energy_above_hull_meV_per_atom": 27, "magnetic_order": "none"}, "notes_on_the_results": {"notes": ["The remaining notes are on the crystal's structure and ground state.", "At its size, the gap in r²SCAN is typically 20 to 40% too narrow, by our tests, and can be under half the real one."]}, "run_times": {"this_property": ["Our DFT code, r²SCAN single point with density of states (16 atoms, 120 k-points, 700-point k-mesh for the density of states): 96 s on 16 vCPUs (AMD EPYC)."]}}